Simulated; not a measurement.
{"formula": "Fr2NaRuF6", "space_group": "Fm-3m", "property": "magnetic ground state among collinear orders", "method": {"name": "r²SCAN", "program": "dft", "known_error": "On insulators without a U in our tests, it told rightly whether a magnet has a net moment or is an antiferromagnet in 124 of 135, missed measured ordered moments by 0.4 μB on average, and gave an order to 9 of 22 that really have none."}, "notes": ["The moments are spins alone, and a site's is that within a sphere whose radius is about 0.4 of its atom's shortest bond. That holds only a third to three quarters of a 4d or 5d ion's spin.", "The values with spin–orbit coupling rest on a further run, with no atom moved and the spins started along c. All the others leave it out.", "Nearly all the compounds of Fr from which the hull is built are copies of like elements' compounds, so a missing competing phase is likelier than usual.", "The magnetic orders were compared without spin–orbit coupling, which is strong on Ru, and can change which is lowest."], "caution": "Some of these results are doubtful; see the notes after them.", "structure": {"cell": {"a": 8.892}, "sites": [["Fr", "8c", 0.25, 0.25, 0.25], ["Na", "4a", 0, 0, 0], ["Ru", "4b", 0.5, 0.5, 0.5], ["F", "24e", 0.2723, 0, 0]], "relaxed_in": "r²SCAN", "starting_structure": "a guess, made by putting other elements into another crystal's structure, with its cell estimated from like compounds, by learned potentials and a fit to DFT's volumes"}, "values": {"magnetic_order": "ferromagnetic", "kind_of_order_is_decided_in_this_method": false, "net_moment_μB_per_formula_unit": 1.0, "magnetisation_T": 0.066, "site_moments_μB": {"Ru": 0.64, "F": [0.03, -0.01]}, "with_spin_orbit": {"sizes_of_spin_moments_μB": {"Ru": 0.64}, "net_spin_moment_μB_per_formula_unit": 0.99}, "without_it_on_the_same_k_points": {"sizes_of_spin_moments_μB": {"Ru": 0.64}, "net_spin_moment_μB_per_formula_unit": 1.0}, "list_of_orders_from_another_structure_or_filling": [{"order": "spins opposed in all of the Ru–Ru pairs at 6.27 Å and half at 6.30 Å", "energy_meV_per_magnetic_atom": -0.2}, {"order": "spins opposed in none of the Ru–Ru pairs at 6.27 Å and all at 6.30 Å", "energy_meV_per_magnetic_atom": -0.2}, {"order": "spins opposed in half of the Ru–Ru pairs at 6.27 Å and half at 6.30 Å", "energy_meV_per_magnetic_atom": -0.2}, {"order": "parallel spins", "energy_meV_per_magnetic_atom": 0}]}, "ground_state": {"method": "r²SCAN", "program": "dft", "energy_above_hull_meV_per_atom": 10}, "notes_on_the_results": {"notes": ["By their coarse meshes of k-points, the list's energies can be several meV off.", "The runs in the list of orders had another structure, spin state or filling of the orbitals than the ground state, so their energies don't measure the coupling of its spins.", "The lowest orders that were compared lie within 1 meV per magnetic atom of each other, so in this method the crystal would order only below about 10 K, if at all, unless other pairs of spins couple more strongly.", "The magnetic order is undecided, since the lowest states are too close to rank with confidence. One of them has opposed spins and no net moment, and the values are for another.", "No state is clearly lower than this one, of those found from 13 collinear starts. The list's distances and energies, per Ru, are from rougher runs with fewer k-points, on one structure close to the final one. With the two compared states relaxed and with the full k-points, the best other state lies 0.3 meV per Ru lower. That is so slight that parallel spins are shown by convention. The gap depends on the order: in r²SCAN and on the same k-points, another state, with opposed spins and no net moment, has a gap that is 0.06 eV wider.", "Parallel spins gain 263 meV per Ru on leaving the crystal's symmetry, under which the electrons share a degenerate level's orbitals equally. That comes from filling some of those orbitals rather than others, together with the distortion, and mostly from the filling if the atoms hardly move.", "A distortion to a lower symmetry strains the crystal by up to 0.6% and shifts atoms by up to 0.04 Å, which is averaged out in the structure that is given. Before that averaging, Ru has 6 F (4 at 2.00 and 2 at 2.07 Å).", "Without a U, the gap in r²SCAN of a compound with moments on an open d shell can be several times too narrow."]}}